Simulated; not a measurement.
{"formula": "Sr2Y2Ge2O", "space_group": "I4/mmm", "property": "plasma frequency and Fermi velocity", "method": {"name": "r²SCAN", "program": "The DFT code and BoltzTraP2 26.3.1", "known_error": "In our tests on 28 metals, its plasma frequencies missed the measured ones by 13% in the median and were mostly too high, most of all in the magnets Fe and FeSn, at 1.7 and 2.6 times the measured."}, "notes": ["BoltzTraP2 interpolated the bands from 5061 irreducible k-points. The sums over the Fermi surface are at 300 K, without spin–orbit coupling. The plasma frequency is Drude's, unscreened. All electrons are taken to have one mean free path λ, which isn't calculated. Correlations that make electrons heavier are left out."], "caution": "Some of these results are doubtful; see the notes after them.", "structure": {"cell": {"a": 4.645, "c": 16.532}, "sites": [["Sr", "4e", 0, 0, 0.1755], ["Y", "4c", 0, 0.5, 0], ["Ge", "4e", 0, 0, 0.3767], ["O", "2a", 0, 0, 0]], "relaxed_in": "r²SCAN", "starting_structure": "a guess, made by putting other elements into another crystal's structure, and relaxing or resizing it with learned potentials"}, "values": {"plasma_frequency_eV": 0.93, "rms_fermi_velocity_1e5_m_per_s": 3.26, "resistivity_times_mean_free_path_1e-16_ohm_m2": 215, "lowest_plasma_frequency_eV": 0.49, "highest_plasma_frequency_eV": 1.08, "resistivity_times_mean_free_path_along_best_axis_1e-16_ohm_m2": 171, "resistivity_times_mean_free_path_along_worst_axis_1e-16_ohm_m2": 441}, "ground_state": {"method": "r²SCAN", "program": "dft", "energy_above_hull_meV_per_atom": 0, "magnetic_order": "none"}, "notes_on_the_results": {"notes": ["The plasma frequency is 1.08 eV in the ab plane and 0.49 along c, with a root mean square of 0.93. On their own k-mesh, these sums have 0.079 states per eV and atom at the Fermi level.", "The resistivity times λ is 171 × 10⁻¹⁶ Ω m² in the ab plane and 441 along c, with a harmonic mean of 215.", "In this method it has few carriers, whose number rests on a slight overlap of the bands, so these figures are only rough.", "The remaining notes are on the crystal's structure and ground state.", "The ground state's bands, in r²SCAN, touch or overlap only slightly, and that functional can close a real gap."]}, "run_times": {"this_property": ["r²SCAN single point with band energies, 2 runs (7 atoms, 243 k-points): 17 s (bands at 48 k-points) and 23 s (bands at 108 k-points) on 4 vCPUs (AMD EPYC).", "r²SCAN single point with band energies, 10 runs (7 atoms, 243 k-points): from 8 s (bands at 320 k-points) to 52 s (bands at 2,531 k-points) on 16 vCPUs (AMD EPYC), summing to 3.1 min.", "BoltzTraP2, band interpolation and Boltzmann transport, 5 runs (7 atoms, 5 bands): from 2 s (48 irreducible k-points) to 22 s (1,826 irreducible k-points) on 4 vCPUs (Intel Xeon), summing to 36 s.", "BoltzTraP2, band interpolation and Boltzmann transport (7 atoms, 5 bands, 5,061 irreducible k-points): 1.9 min on 32 vCPUs (Intel Xeon).", "Together these used 1.9 vCPU-hours."]}}